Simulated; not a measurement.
{"formula": "Gd3Lu5O12", "space_group": "P1", "property": "orbital make-up of the electronic states", "method": {"name": "r²SCAN, with Löwdin's projections of the states", "program": "our DFT code", "known_error": "In our tests on 61 crystals, our DFT code and VASP agreed within 0.05 eV on a centre and 1 point on a share nine times in ten, but another choice of orbitals often changes a share by 10 to 60% of itself, and typically moves a centre by 0.1 eV, or by 0.3 for an early metal's d and 0.7 for a metal's p."}, "notes": ["Our DFT code projects the states on free atoms' orbitals, made orthogonal by Löwdin's method, and our own script averages over energy, so counts and shares are approximate.", "A shell's centre is the mean energy of the middle 80% of its filled states, over all its element's atoms, and its marks are the means around their 10% and 90% points. Its count includes its share of the bonds, so a formally empty shell has one too.", "What a shell has below the lowest energy that is counted, as in the 2s bands of N, O and F, is left out, so its count can be short.", "r²SCAN puts Gd's filled 4f states about 3 eV too high, and its empty ones too low.", "Energies are from the valence-band top, and states are counted down to −12 eV. A shell may have gaps between its marks, so its centre is a mean and needn't be a level. Weight in a distant band can pull a mark far out, and the centre too.", "The shares of the highest filled and the lowest empty state are means over any states that are degenerate with them. Those within 0.3 eV can differ, since a flatter band nearby can outweigh that state.", "The d shells of Gd and Lu are wide enough to take in part of the neighbours' states, so their weight in the filled states can be too high.", "r²SCAN puts Lu's filled 4f levels too high, so their centre is too shallow, and their share of the highest filled states can be too high.", "These states are calculated without spin–orbit coupling, which would split Gd 4f and Lu 4f.", "The remaining notes are on the crystal's structure and ground state.", "The gap in r²SCAN is typically 20 to 30% too narrow, by our tests.", "r²SCAN can choose the wrong magnetic order, or give one to a crystal that really has none."], "caution": "Some of these results are doubtful; see the notes after them.", "structure": {"cell": {"a": 9.098, "b": 9.115, "c": 9.116, "alpha": 109.52, "beta": 109.33, "gamma": 109.41}, "sites": [["Gd", "1a", 0, 0, 0], ["Gd", "1a", 0.0313, 0.7494, 0.2179], ["Gd", "1a", 0.2206, 0.9673, 0.6893], ["Gd", "1a", 0.2862, 0.4665, 0.2518], ["Gd", "1a", 0.5037, 0.9358, 0.4342], ["Gd", "1a", 0.7815, 0.4645, 0.7474], ["Lu", "1a", 0.0011, 0.4966, 0.5013], ["Lu", "1a", 0.2484, 0.2198, 0.4715], ["Lu", "1a", 0.2532, 0.7133, 0.9652], ["Lu", "1a", 0.4674, 0.6823, 0.7198], ["Lu", "1a", 0.5001, 0.4344, 0.9355], ["Lu", "1a", 0.5384, 0.2518, 0.2183], ["Lu", "1a", 0.716, 0.9679, 0.1826], ["Lu", "1a", 0.7508, 0.2173, 0.9698], ["Lu", "1a", 0.752, 0.7155, 0.4651], ["Lu", "1a", 0.9672, 0.1825, 0.7156], ["O", "1a", 0.0183, 0.2596, 0.995], ["O", "1a", 0.0181, 0.748, 0.9544], ["O", "1a", 0.0257, 0.4424, 0.7257], ["O", "1a", 0.2074, 0.4446, 0.4617], ["O", "1a", 0.2205, 0.2338, 0.7126], ["O", "1a", 0.2423, 0.6753, 0.1914], ["O", "1a", 0.2627, 0.7529, 0.7403], ["O", "1a", 0.2912, 0.2068, 0.237], ["O", "1a", 0.2944, 0.9968, 0.4805], ["O", "1a", 0.479, 0.9873, 0.1967], ["O", "1a", 0.4859, 0.1791, 0.9426], ["O", "1a", 0.4931, 0.6846, 0.9814], ["O", "1a", 0.5153, 0.4553, 0.696], ["O", "1a", 0.5196, 0.4908, 0.1973], ["O", "1a", 0.5303, 0.7273, 0.5177], ["O", "1a", 0.7104, 0.9461, 0.9248], ["O", "1a", 0.7131, 0.1831, 0.7032], ["O", "1a", 0.7398, 0.4769, 0.4938], ["O", "1a", 0.7667, 0.9564, 0.4331], ["O", "1a", 0.776, 0.4831, 0.0091], ["O", "1a", 0.7975, 0.2502, 0.2403], ["O", "1a", 0.9786, 0.6995, 0.4275], ["O", "1a", 0.979, 0.9849, 0.2443], ["O", "1a", 0.9814, 0.9431, 0.7308]], "relaxed_in": "r²SCAN", "starting_structure": "a guess, made by putting other elements into another crystal's structure, and relaxing or resizing it with learned potentials"}, "values": {"filled_shells": {"Gd 5d": {"electrons_per_atom": 1.2, "centre_eV": -2.44, "lower_mark_eV": -3.5, "upper_mark_eV": -1.0}, "Gd 4f": {"electrons_per_atom": 7.1, "centre_eV": -2.01, "lower_mark_eV": -2.5, "upper_mark_eV": -1.3}, "Lu 5d": {"electrons_per_atom": 1.2, "centre_eV": -2.46, "lower_mark_eV": -3.5, "upper_mark_eV": -1.1}, "Lu 4f": {"electrons_per_atom": 14.0, "centre_eV": -1.69, "lower_mark_eV": -2.2, "upper_mark_eV": -1.1}, "O 2p": {"electrons_per_atom": 4.9, "centre_eV": -1.94, "lower_mark_eV": -3.2, "upper_mark_eV": -0.5}}, "shares_within_0.3_eV_of_the_valence_band_top_percent": {"O 2p": 73, "Lu 4f": 17, "Gd 4f": 6, "Lu 5d": 1, "Gd 5d": 1, "the rest": 2}, "shares_within_0.3_eV_of_the_conduction_band_bottom_percent": {"Lu 5d": 14, "Gd 4f": 11, "Gd 5d": 8, "O 2p": 7, "the rest": 60}, "shares_of_the_highest_filled_state_percent": {"O 2p": 75, "Lu 4f": 16, "Gd 4f": 6, "Lu 5d": 1, "the rest": 2}, "shares_of_the_lowest_empty_state_percent": {"Lu 5d": 13, "Gd 4f": 10, "Gd 5d": 7, "O 2p": 5, "the rest": 66}, "other_spins_edge_below_the_valence_band_top_eV": 0.07, "other_spins_edge_above_the_conduction_band_bottom_eV": 0.02, "top_and_bottom_have_opposite_spins": true}, "ground_state": {"method": "r²SCAN", "program": "our DFT code", "energy_above_hull_meV_per_atom": 9, "magnetic_order": "ferrimagnetic", "kind_of_order_is_decided_in_this_method": false}, "notes_on_the_results": {"notes": ["The rest of the states lies in shells that aren't named, such as most elements' outer s, or in no orbital, as between the atoms. At the conduction-band bottom it is so large that the named shells are a poor description. Most metals' empty p shells aren't projected on, so their neighbours' counts and shares take in part of that weight.", "The remaining notes are on the crystal's structure and ground state.", "The magnetic order is undecided, since the lowest states are too close to rank with confidence.", "The gap depends on the order: in r²SCAN and on the same k-points, another state, with opposed spins and no net moment, has a gap that is 0.05 eV wider."]}, "run_times": {"this_property": ["Our DFT code, r²SCAN single point with density of states (40 atoms, 4×4×4 k-mesh, 8×8×8 k-mesh for the density of states, spin-polarised): 45 min on 16 vCPUs (AMD EPYC)."]}}